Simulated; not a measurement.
{"material": "C2/c Ta₂O₅(100) on R-3c Ga₂O₃(01-12)", "family": "junctions of semiconductors and insulators", "design": {"substrate": "Ga2O3 R-3c", "film": "Ta2O5", "fit": 1}, "method": "One abrupt interface between two stoichiometric slabs in vacuum, at 0 K, with the film strained to the substrate. Indices are on the axes of each space group's standard setting. Each crystal was relaxed beforehand in r²SCAN+rVV10 in VASP. The learned potential PET-MAD ranked its faces and endings, and with D3 chose the arrangement, and but for magnetic metals and some other magnets set the film's thinning and inner displacements and each slab's far face, which DFT holds as they are. r²SCAN+rVV10 in our DFT code (PAW, 480 eV, dipole correction) relaxed up to 6 Å on each side of the interface, and the same atoms of each slab alone, for up to three pairs of endings. The values are those of the pair with the highest work of separation less the cost of its two cuts, which is the potential's less what the bare slabs gain in DFT. Band edges are those of the unstrained bulk crystals in HSE06, plus any spin–orbit shift from r²SCAN in VASP, lined up by the atoms' potentials in each slab's middle, and followed to the interface along any field there.", "check_against_measurements": {"summary": "The valence offsets were compared with published measurements on 103 pairs, whatever face was measured, and the conduction offsets on 40, many of them derived from measured gaps. They were 0.91 and 0.93 eV off (root mean square). Half of the valence offsets were within 0.38 eV, but 19 missed by over 1 eV, and the worst by 3.9 eV. Sorted afterwards, those with a face that is said to be made neutral by a partly filled plane, or with a warning of a field, did no better than predicting no change, and those with a gap of over 6 eV were about 1.2 eV off. The work and the dipole are unchecked. About a fifth of the library was added after this comparison: most of its magnets, ordered alloys and semimetals, every crystal of over 24 atoms, and those with Pr, Nd or a noble gas.", "properties": {"valence offset": {"bar": "missed, with a mean error in a change of 0.92 eV, against a bar of 0.35 and 1.76 for predicting no change", "least_change_taken_as_resolved": "0.95 eV"}, "conduction offset": {"bar": "missed, with a mean error in a change of 0.70 eV, against a bar of 0.35 and 1.42 for predicting no change", "least_change_taken_as_resolved": "0.95 eV"}}}, "known_limit": "Our DFT code often warns that a k-mesh, which is shifted off Γ, lacks the crystal's symmetry. For 107 bulk crystals with that warning, the HSE06 gaps were within 0.1 eV of VASP's. Its effect on the slabs is untested.", "warnings": ["This is the B form of Ta₂O₅, which is made under pressure, and not the form of usual films.", "Nothing tests how far the two crystals would react in time, or whether this interface could be grown. Other faces, endings or oxygen contents can give very different values."], "substrate": {"formula": "Ga2O3", "space_group": "R-3c", "lattice_lengths_A": [4.985, 4.985, 13.421], "face": "(01-12)", "cells_in_the_ending": 1, "outer_planes_before_relaxing": "O₂, Ga₂ at 0.3 Å, O₂ at 1.1 Å, Ga₂ at 1.9 Å", "on_the_relaxed_bare_face": "each element's outermost atom lies at a depth of 0.0 Å for O and 0.4 Å for Ga", "hse06_gap_eV": 4.63, "r2scan_rvv10_gap_without_spin_orbit_coupling_eV": 3.53, "spin_orbit_coupling_included": true, "bare_ionisation_energy_eV": 8.15, "bare_electron_affinity_eV": 3.52}, "film": {"formula": "Ta2O5", "space_group": "C2/c", "lattice_lengths_A": [12.798, 4.838, 5.511], "face": "(100)", "cells_in_the_ending": 1, "outer_planes_before_relaxing": "O₂, Ta₂ at 0.8 Å, O₂ at 1.2 Å, O₂ at 2.5 Å", "on_the_relaxed_bare_face": "each element's outermost atom lies at a depth of 0.0 Å for O and 0.8 Å for Ta", "note": "The lattice lengths are the unstrained crystal's, and the bare levels the strained film's.", "hse06_gap_eV": 4.69, "r2scan_rvv10_gap_without_spin_orbit_coupling_eV": 3.68, "spin_orbit_coupling_included": true, "bare_ionisation_energy_eV": 8.88, "bare_electron_affinity_eV": 4.19}, "fit": "1 cell of Ta₂O₅(100) on 1 of Ga₂O₃(01-12), with [010] along [2-1-10], in 26.5 Å² and 92 atoms; the film is strained by +3.0% and −3.5% in the plane and −0.1% along its normal", "values": {"valence_offset_eV": 0.27, "conduction_offset_eV": 0.32, "work_of_separation_J_per_m2": 2.84, "shortest_distance_across_A": 1.92, "interface_dipole_eV": 1.0, "alignment": "staggered (type II), with the lower conduction edge in Ga₂O₃ and the higher valence edge in Ta₂O₅"}, "standard_errors": {}, "definitions": {"valence_offset_eV": "The film's valence edge less the substrate's.", "conduction_offset_eV": "The film's conduction edge less the substrate's.", "work_of_separation_J_per_m2": "The energy to part the interface into two relaxed slabs, with the film still strained.", "shortest_distance_across_A": "The shortest distance between an atom of the substrate and one of the film.", "interface_dipole_eV": "How far joining raises the film's levels against the substrate's, from where a common vacuum level puts them."}, "search": ["the learned potential PET-MAD, with D3's dispersion, relaxed 32 placings, and has a work of separation of 2.70 J/m² for this one", "Ga₂O₃ ends, before relaxing and in one cell of its face, in O₂, Ga₂ at 0.3 Å, O₂ at 1.1 Å, Ga₂ at 1.9 Å", "Ta₂O₅ ends, before relaxing and in one cell of its face, in O₂, Ta₂ at 0.8 Å, O₂ at 1.2 Å, O₂ at 2.5 Å"], "other_endings": [], "bonding": "shortest distance across 1.92 Å (O–Ga, the film's atom first); contacts within 1.17 times their covalent radii and 0.7 Å of both atoms' shortest: O–Ga 7.5 per nm² at 1.92 Å, Ta–O 7.5 per nm² at 2.16 Å", "structure": {"cell_A": [[4.985, 0.0, 0.0], [0.0, 5.32, 0.0], [0.0, 0.0, 50.4]], "symbols": "O O Ga Ga O O Ga Ga O O O O Ga Ga O O Ga Ga O O O O Ga Ga O O Ga Ga O O O O Ga Ga O O Ga Ga O O O O Ga Ga O O Ga Ga O O O O Ta Ta O O O O O O Ta Ta O O O O Ta Ta O O O O O O Ta Ta O O O O Ta Ta O O O O O O Ta Ta O O", "substrate_atoms": 50, "positions_from_the_learned_potential_A": [[0.73, 3.52, 7.46], [1.76, 0.87, 7.46], [2.32, 2.64, 7.89], [0.18, 5.3, 7.89], [4.03, 1.43, 8.45], [3.45, 4.09, 8.45], [4.94, 2.93, 9.26], [2.54, 0.27, 9.26], [1.71, 2.19, 9.69], [0.78, 4.85, 9.69], [3.26, 0.43, 11.05], [4.22, 3.09, 11.05], [0.0, 4.99, 11.42], [2.49, 2.33, 11.42], [1.51, 3.79, 12.18], [0.98, 1.13, 12.18], [2.49, 5.26, 12.94], [4.99, 2.6, 12.94], [4.23, 4.5, 13.28], [3.25, 1.84, 13.28], [0.76, 2.76, 14.7], [1.74, 0.1, 14.7], [2.49, 2.0, 15.04], [4.99, 4.66, 15.04], [4.01, 0.81, 15.81], [3.47, 3.47, 15.81], [4.99, 2.28, 16.57], [2.49, 4.94, 16.57], [1.74, 1.52, 16.91], [0.76, 4.18, 16.91], [3.25, 5.1, 18.34], [4.23, 2.44, 18.34], [4.99, 4.33, 18.67], [2.49, 1.67, 18.67], [1.51, 3.14, 19.44], [0.98, 0.48, 19.44], [2.49, 4.61, 20.2], [4.98, 1.95, 20.2], [4.23, 3.85, 20.53], [3.25, 1.19, 20.53], [0.77, 2.11, 21.97], [1.72, 4.77, 21.97], [2.5, 1.35, 22.29], [4.97, 4.01, 22.29], [4.01, 0.18, 23.03], [3.47, 2.83, 23.02], [0.02, 1.62, 23.8], [2.47, 4.28, 23.8], [1.75, 0.86, 24.2], [0.74, 3.52, 24.2], [3.92, 1.54, 42.94], [3.54, 4.2, 42.94], [4.87, 0.05, 42.17], [2.6, 2.71, 42.17], [1.04, 3.83, 42.26], [1.43, 1.17, 42.26], [3.15, 2.8, 40.36], [4.32, 0.14, 40.36], [1.56, 4.72, 39.0], [0.92, 2.06, 39.0], [2.51, 3.19, 38.61], [4.97, 0.53, 38.61], [3.36, 1.42, 37.81], [4.11, 4.09, 37.81], [1.62, 3.08, 36.69], [0.87, 0.41, 36.7], [2.46, 1.31, 35.89], [0.03, 3.97, 35.89], [3.46, 5.14, 35.51], [4.01, 2.48, 35.5], [0.74, 4.35, 34.16], [1.75, 1.69, 34.16], [4.01, 0.89, 32.81], [3.46, 3.55, 32.81], [0.03, 4.73, 32.42], [2.46, 2.07, 32.42], [0.87, 2.95, 31.62], [1.62, 0.3, 31.62], [4.11, 4.61, 30.5], [3.36, 1.95, 30.5], [4.96, 2.85, 29.69], [2.51, 0.19, 29.69], [0.93, 1.32, 29.32], [1.56, 3.98, 29.32], [3.18, 0.59, 27.96], [4.29, 3.25, 27.96], [1.57, 2.5, 26.53], [0.92, 5.16, 26.53], [2.51, 0.95, 26.21], [4.96, 3.61, 26.21], [3.35, 4.48, 25.49], [4.12, 1.82, 25.49]], "relaxed_positions_A": [[0.73, 3.52, 7.46], [1.76, 0.87, 7.46], [2.32, 2.64, 7.89], [0.18, 5.3, 7.89], [4.03, 1.43, 8.45], [3.45, 4.09, 8.45], [4.94, 2.93, 9.26], [2.54, 0.27, 9.26], [1.71, 2.19, 9.69], [0.78, 4.85, 9.69], [3.26, 0.43, 11.05], [4.22, 3.09, 11.05], [0.0, 4.99, 11.42], [2.49, 2.33, 11.42], [1.51, 3.79, 12.18], [0.98, 1.13, 12.18], [2.49, 5.26, 12.94], [4.99, 2.6, 12.94], [4.23, 4.5, 13.28], [3.25, 1.84, 13.28], [0.76, 2.76, 14.7], [1.74, 0.1, 14.7], [2.49, 2.0, 15.04], [4.99, 4.66, 15.04], [4.01, 0.81, 15.81], [3.47, 3.47, 15.81], [4.99, 2.28, 16.57], [2.49, 4.94, 16.57], [1.74, 1.52, 16.91], [0.76, 4.18, 16.91], [3.25, 5.1, 18.34], [4.23, 2.44, 18.34], [4.99, 4.33, 18.67], [2.49, 1.67, 18.67], [1.51, 3.14, 19.44], [0.98, 0.48, 19.44], [2.49, 4.61, 20.2], [4.99, 1.95, 20.2], [4.23, 3.85, 20.53], [3.25, 1.19, 20.53], [0.77, 2.11, 21.96], [1.72, 4.77, 21.96], [2.51, 1.35, 22.29], [4.97, 4.01, 22.29], [4.01, 0.18, 23.02], [3.47, 2.84, 23.02], [0.02, 1.62, 23.79], [2.47, 4.28, 23.79], [1.75, 0.86, 24.19], [0.74, 3.52, 24.19], [3.92, 1.54, 42.94], [3.54, 4.2, 42.94], [4.87, 0.05, 42.17], [2.6, 2.71, 42.17], [1.05, 3.83, 42.27], [1.43, 1.17, 42.26], [3.15, 2.8, 40.36], [4.32, 0.14, 40.36], [1.56, 4.72, 39.0], [0.92, 2.06, 39.0], [2.51, 3.19, 38.62], [4.97, 0.53, 38.62], [3.36, 1.42, 37.82], [4.11, 4.09, 37.82], [1.62, 3.07, 36.7], [0.87, 0.41, 36.7], [2.46, 1.3, 35.89], [0.03, 3.96, 35.89], [3.46, 5.14, 35.51], [4.01, 2.48, 35.51], [0.74, 4.35, 34.16], [1.75, 1.69, 34.16], [4.01, 0.89, 32.81], [3.46, 3.55, 32.81], [0.03, 4.72, 32.43], [2.46, 2.06, 32.43], [0.87, 2.95, 31.62], [1.62, 0.3, 31.62], [4.12, 4.62, 30.5], [3.36, 1.96, 30.5], [4.96, 2.86, 29.69], [2.51, 0.2, 29.69], [0.94, 1.34, 29.32], [1.55, 4.0, 29.32], [3.2, 0.58, 27.96], [4.28, 3.24, 27.96], [1.56, 2.49, 26.52], [0.93, 5.15, 26.52], [2.52, 0.94, 26.21], [4.96, 3.6, 26.21], [3.35, 4.47, 25.48], [4.13, 1.81, 25.48]], "largest_force_eV_per_A": 0.017}, "run_times": ["structure search with the learned potential PET-MAD and D3 (92 atoms): 227 s on 16 vCPUs (AMD EPYC).", "r²SCAN+rVV10 potentials and edges of a bulk crystal in our DFT code, 2 runs (10 to 14 atoms): 5 to 9 s each on 16 vCPUs (AMD EPYC, Intel Xeon).", "HSE06 band edges of a bulk crystal in our DFT code, 2 runs (10 to 14 atoms): 7 to 10 s each on 16 vCPUs (AMD EPYC).", "r²SCAN+rVV10 relaxation of a slab in our DFT code, 3 runs (42 to 92 atoms): 33 to 338 s each on 16 vCPUs (AMD EPYC, Intel Xeon).", "r²SCAN+rVV10 single point of a slab in our DFT code, 3 runs (42 to 92 atoms): 16 to 57 s each on 16 vCPUs (Intel Xeon)."]}